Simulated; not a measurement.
{"material": "R-3m RbTbSe₂(0001) on P4₂/mbc SeO₂(100)", "family": "junctions of semiconductors and insulators", "design": {"substrate": "SeO2", "film": "RbTbSe2", "fit": 1}, "method": "One abrupt interface between two stoichiometric slabs in vacuum, at 0 K, with the film strained to the substrate. Indices are on the axes of each space group's standard setting. Each crystal was relaxed beforehand in r²SCAN+rVV10 in VASP. The learned potential PET-MAD ranked its faces and endings, and with D3 chose the arrangement, and but for magnetic metals and some other magnets set the film's thinning and inner displacements and each slab's far face, which DFT holds as they are. r²SCAN+rVV10 in our DFT code (PAW, 480 eV, dipole correction) relaxed up to 6 Å on each side of the interface, and the same atoms of each slab alone, for up to three pairs of endings. The values are those of the pair with the highest work of separation less the cost of its two cuts, which is the potential's less what the bare slabs gain in DFT. Band edges are those of the unstrained bulk crystals in HSE06, plus any spin–orbit shift from r²SCAN in VASP, lined up by the atoms' potentials in each slab's middle, and followed to the interface along any field there.", "check_against_measurements": {"summary": "The valence offsets were compared with published measurements on 103 pairs, whatever face was measured, and the conduction offsets on 40, many of them derived from measured gaps. They were 0.91 and 0.93 eV off (root mean square). Half of the valence offsets were within 0.38 eV, but 19 missed by over 1 eV, and the worst by 3.9 eV. Sorted afterwards, those with a face that is said to be made neutral by a partly filled plane, or with a warning of a field, did no better than predicting no change, and those with a gap of over 6 eV were about 1.2 eV off. The work and the dipole are unchecked. About a fifth of the library was added after this comparison: most of its magnets, ordered alloys and semimetals, every crystal of over 24 atoms, and those with Pr, Nd or a noble gas.", "properties": {"valence offset": {"bar": "missed, with a mean error in a change of 0.92 eV, against a bar of 0.35 and 1.76 for predicting no change", "least_change_taken_as_resolved": "0.95 eV"}, "conduction offset": {"bar": "missed, with a mean error in a change of 0.70 eV, against a bar of 0.35 and 1.42 for predicting no change", "least_change_taken_as_resolved": "0.95 eV"}}}, "known_limit": "Where our DFT code holds a lanthanide's 4f shell in the core, it uses pslibrary's PAW files with an added f projector. That projector was set by agreement with VASP, so a repeat in VASP isn't wholly independent.", "warnings": ["The 4f electrons of Tb are held in the core, as for a trivalent atom, by pslibrary's PAW files with an added f projector that was set by agreement with VASP.", "Nothing tests how far the two crystals would react in time, or whether this interface could be grown. Other faces, endings or oxygen contents can give very different values."], "caution": "Some of these results are doubtful; see the notes after them.", "substrate": {"formula": "SeO2", "space_group": "P4_2/mbc", "lattice_lengths_A": [8.244, 8.244, 5.059], "face": "(100)", "cells_in_the_ending": 1, "outer_planes_before_relaxing": "O, SeO₂ at 1.6 Å, SeO at 2.1 Å, SeO at 3.1 Å", "on_the_relaxed_bare_face": "each element's outermost atom lies at a depth of 0.0 Å for O and 1.6 Å for Se", "hse06_gap_eV": 5.02, "r2scan_rvv10_gap_without_spin_orbit_coupling_eV": 4.0, "spin_orbit_coupling_included": true, "bare_ionisation_energy_eV": 9.11, "bare_electron_affinity_eV": 4.09}, "film": {"formula": "RbTbSe2", "space_group": "R-3m", "lattice_lengths_A": [4.215, 4.215, 23.7], "face": "(0001)", "cells_in_the_ending": 2, "outer_planes_before_relaxing": "Rb, Se₂ at 2.4 Å", "on_the_relaxed_bare_face": "each element's outermost atom lies at a depth of 0.0 Å for Rb, 2.0 Å for Se and 3.6 Å for Tb", "note": "The lattice lengths are the unstrained crystal's, and the bare levels the strained film's.", "hse06_gap_eV": 2.54, "r2scan_rvv10_gap_without_spin_orbit_coupling_eV": 2.22, "spin_orbit_coupling_included": true, "bare_ionisation_energy_eV": 1.99, "bare_electron_affinity_eV": -0.55}, "fit": "8 cells of RbTbSe₂(0001) on 3 of SeO₂(100), with [1-210] along [010], in 125.1 Å² and 276 atoms; the film is strained by +4.0% and −2.2% in the plane and −0.8% along its normal", "values": {"valence_offset_eV": 2.58, "conduction_offset_eV": 0.1, "work_of_separation_J_per_m2": 0.6, "shortest_distance_across_A": 2.77, "interface_dipole_eV": -4.54, "alignment": "between types I and II, as the two conduction edges are nearly level"}, "standard_errors": {}, "definitions": {"valence_offset_eV": "The film's valence edge less the substrate's.", "conduction_offset_eV": "The film's conduction edge less the substrate's.", "work_of_separation_J_per_m2": "The energy to part the interface into two relaxed slabs, with the film still strained.", "shortest_distance_across_A": "The shortest distance between an atom of the substrate and one of the film.", "interface_dipole_eV": "How far joining raises the film's levels against the substrate's, from where a common vacuum level puts them."}, "search": ["the learned potential PET-MAD, with D3's dispersion, relaxed 32 placings, and has a work of separation of 0.80 J/m² for this one", "SeO₂ ends, before relaxing and in one cell of its face, in O, SeO₂ at 1.6 Å, SeO at 2.1 Å, SeO at 3.1 Å", "RbTbSe₂(0001) is made neutral by a partly filled outer plane, and ends, before relaxing and in 2 cells of its face, in Rb, Se₂ at 2.4 Å", "the potential has no spin, and was given Y in place of Tb"], "other_endings": [], "bonding": "shortest distance across 2.77 Å (Rb–O, the film's atom first); contacts within 1.17 times their covalent radii and 0.7 Å of both atoms' shortest: Rb–O 11.2 per nm² at 2.77–3.31 Å", "structure": {"cell_A": [[0.0, 8.244, 0.0], [-15.178, 0.0, 0.0], [0.0, 0.0, 60.48]], "symbols": "O Se O O O Se Se O O O Se O O Se O O O Se Se O O O Se O O Se O O O Se Se O O O Se O O Se O O O Se Se O O O Se O O Se O O O Se Se O O O Se O O Se O O O Se Se O O O Se O O Se O O O Se Se O O O Se O O Se O O O Se Se O O O Se O O Se O O O Se Se O O O Se O O Se O O O Se Se O O O Se O O Se O O O Se Se O O O Se O O Se O O O Se Se O O O Se O O Se O O O Se Se O O O Se O O Se O O O Se Se O O O Se O O Se O O O Se Se O O O Se O Rb Se Se Tb Tb Se Se Rb Rb Se Se Tb Tb Se Se Rb Rb Se Se Tb Tb Se Se Rb Rb Se Se Tb Tb Se Se Rb Rb Se Se Tb Tb Se Se Rb Rb Se Se Tb Tb Se Se Rb Rb Se Se Tb Tb Se Se Rb Rb Se Se Tb Tb Se Se Rb Rb Se Se Tb Tb Se Se Rb Rb Se Se Tb Tb Se Se Rb Rb Se Se Tb Tb Se Se Rb Rb Se Se Tb Tb Se Se Rb", "substrate_atoms": 180, "positions_from_the_learned_potential_A": [[-10.13, 2.52, 6.95], [-10.13, 2.3, 8.52], [-8.87, 0.96, 8.71], [-6.32, 0.95, 8.72], [-7.58, 3.68, 8.88], [-7.59, 5.26, 9.24], [-7.6, 1.07, 9.94], [-7.61, 7.72, 10.4], [-6.31, 5.26, 10.49], [-8.91, 5.24, 10.45], [-10.13, 6.59, 10.63], [-10.12, 1.47, 11.29], [-10.11, 6.76, 12.24], [-10.12, 1.72, 12.9], [-8.85, 3.01, 12.96], [-6.33, 3.02, 12.96], [-7.59, 0.5, 13.24], [-7.59, 7.13, 13.53], [-7.59, 3.01, 14.25], [-7.59, 4.62, 14.53], [-6.32, 7.11, 14.82], [-8.85, 7.11, 14.82], [-10.12, 5.82, 14.83], [-10.12, 2.7, 15.45], [-10.12, 5.54, 16.45], [-10.12, 2.42, 17.06], [-8.85, 1.13, 17.08], [-6.32, 1.13, 17.08], [-7.59, 3.62, 17.37], [-7.59, 5.24, 17.65], [-7.59, 1.11, 18.37], [-7.59, 7.74, 18.65], [-6.32, 5.25, 18.94], [-8.85, 5.25, 18.94], [-10.12, 6.54, 18.96], [-10.12, 1.42, 19.57], [-10.12, 6.83, 20.57], [-10.12, 1.7, 21.18], [-8.85, 2.99, 21.2], [-6.32, 2.99, 21.2], [-7.59, 0.5, 21.49], [-7.59, 7.13, 21.77], [-7.59, 3.01, 22.49], [-7.59, 4.61, 22.82], [-6.33, 7.13, 23.09], [-8.85, 7.13, 23.1], [-10.12, 5.87, 23.13], [-10.14, 2.64, 23.86], [-10.12, 5.6, 24.76], [-10.17, 2.51, 25.46], [-8.95, 1.12, 25.69], [-6.36, 1.18, 25.5], [-7.65, 3.69, 25.63], [-7.62, 5.29, 25.98], [-7.58, 1.24, 26.79], [-7.53, 7.94, 27.32], [-6.36, 5.23, 27.27], [-8.87, 5.28, 27.3], [-10.14, 6.59, 27.37], [-10.12, 6.84, 28.96], [-5.07, 2.52, 6.95], [-5.07, 2.3, 8.52], [-3.81, 0.96, 8.71], [-1.26, 0.95, 8.72], [-2.52, 3.68, 8.88], [-2.53, 5.26, 9.24], [-2.54, 1.07, 9.94], [-2.55, 7.72, 10.4], [-1.25, 5.26, 10.49], [-3.85, 5.24, 10.45], [-5.07, 6.59, 10.63], [-5.06, 1.47, 11.29], [-5.05, 6.76, 12.24], [-5.06, 1.72, 12.9], [-3.79, 3.01, 12.96], [-1.27, 3.02, 12.96], [-2.53, 0.5, 13.24], [-2.53, 7.13, 13.53], [-2.53, 3.01, 14.25], [-2.53, 4.62, 14.53], [-1.26, 7.11, 14.82], [-3.79, 7.11, 14.82], [-5.06, 5.82, 14.83], [-5.06, 2.7, 15.45], [-5.06, 5.54, 16.45], [-5.06, 2.42, 17.06], [-3.79, 1.13, 17.08], [-1.26, 1.13, 17.08], [-2.53, 3.62, 17.37], [-2.53, 5.24, 17.65], [-2.53, 1.11, 18.37], [-2.53, 7.74, 18.65], [-1.26, 5.25, 18.94], [-3.79, 5.25, 18.94], [-5.06, 6.54, 18.96], [-5.06, 1.42, 19.57], [-5.06, 6.83, 20.57], [-5.06, 1.7, 21.18], [-3.79, 2.99, 21.2], [-1.26, 2.99, 21.2], [-2.53, 0.5, 21.49], [-2.53, 7.13, 21.77], [-2.53, 3.01, 22.49], [-2.53, 4.61, 22.82], [-1.27, 7.13, 23.09], [-3.79, 7.12, 23.1], [-5.06, 5.86, 23.11], [-5.01, 2.65, 23.82], [-5.07, 5.56, 24.74], [-5.07, 2.5, 25.42], [-3.9, 1.11, 25.7], [-1.29, 1.16, 25.6], [-2.58, 3.65, 25.64], [-2.57, 5.25, 25.95], [-2.55, 1.19, 26.85], [-2.53, 7.87, 27.28], [-1.3, 5.24, 27.24], [-3.81, 5.24, 27.27], [-5.08, 6.53, 27.32], [-5.05, 6.81, 28.91], [-0.02, 2.52, 6.95], [-0.01, 2.3, 8.52], [-13.93, 0.96, 8.71], [-11.38, 0.95, 8.72], [-12.64, 3.68, 8.88], [-12.65, 5.26, 9.24], [-12.66, 1.07, 9.94], [-12.67, 7.72, 10.4], [-11.37, 5.26, 10.49], [-13.97, 5.24, 10.45], [-0.01, 6.59, 10.63], [-0.0, 1.47, 11.29], [-15.17, 6.76, 12.24], [-0.0, 1.72, 12.9], [-13.91, 3.01, 12.96], [-11.39, 3.02, 12.96], [-12.65, 0.5, 13.24], [-12.65, 7.13, 13.53], [-12.65, 3.01, 14.25], [-12.65, 4.62, 14.53], [-11.38, 7.11, 14.82], [-13.91, 7.11, 14.82], [0.0, 5.82, 14.83], [0.0, 2.7, 15.45], [0.0, 5.54, 16.45], [0.0, 2.42, 17.06], [-13.91, 1.13, 17.08], [-11.38, 1.13, 17.08], [-12.65, 3.62, 17.37], [-12.65, 5.24, 17.65], [-12.65, 1.11, 18.37], [-12.65, 7.74, 18.65], [-11.38, 5.25, 18.94], [-13.91, 5.25, 18.94], [0.0, 6.54, 18.96], [0.0, 1.42, 19.57], [0.0, 6.83, 20.57], [0.0, 1.7, 21.18], [-13.91, 2.99, 21.2], [-11.38, 2.99, 21.2], [-12.65, 0.5, 21.49], [-12.65, 7.13, 21.77], [-12.65, 3.01, 22.49], [-12.65, 4.61, 22.82], [-11.39, 7.14, 23.1], [-13.91, 7.12, 23.09], [-0.0, 5.85, 23.11], [-15.15, 2.62, 23.86], [-0.0, 5.56, 24.73], [-0.05, 2.51, 25.46], [-14.0, 1.15, 25.76], [-11.41, 1.18, 25.66], [-12.65, 3.71, 25.67], [-12.67, 5.31, 25.98], [-12.67, 1.28, 26.92], [-12.64, 7.98, 27.43], [-11.42, 5.31, 27.31], [-13.92, 5.3, 27.28], [-0.06, 6.56, 27.29], [-0.08, 6.86, 28.88], [-2.79, 6.58, 53.53], [-1.47, 0.4, 51.44], [-5.27, 6.56, 51.44], [-3.99, 4.49, 49.9], [-3.98, 0.41, 49.9], [-2.7, 6.57, 48.35], [-2.7, 2.45, 48.35], [-5.23, 6.57, 45.98], [-1.44, 0.39, 45.98], [-3.97, 0.39, 43.61], [-3.97, 4.51, 43.61], [-2.7, 2.45, 42.06], [-2.7, 6.57, 42.06], [-5.23, 6.57, 40.52], [-1.43, 0.39, 40.52], [-3.97, 4.51, 38.15], [-3.97, 0.39, 38.15], [-2.62, 6.58, 35.87], [-6.43, 4.49, 35.9], [-1.34, 0.41, 34.2], [-5.12, 6.54, 34.28], [-3.87, 4.47, 32.81], [-3.88, 0.35, 32.75], [-2.51, 6.28, 30.32], [-6.58, 0.4, 53.53], [-5.27, 2.46, 51.44], [-9.07, 0.38, 51.44], [-7.79, 6.55, 49.9], [-7.77, 2.47, 49.9], [-6.49, 0.39, 48.35], [-6.49, 4.51, 48.35], [-9.03, 0.39, 45.98], [-5.23, 2.45, 45.98], [-7.77, 2.45, 43.61], [-7.77, 6.57, 43.61], [-6.5, 4.51, 42.06], [-6.5, 0.39, 42.06], [-9.02, 0.39, 40.52], [-5.23, 2.45, 40.52], [-7.76, 6.57, 38.15], [-7.76, 2.45, 38.15], [-6.44, 0.38, 35.87], [-10.23, 6.59, 35.92], [-5.14, 2.43, 34.25], [-8.99, 0.4, 34.25], [-7.67, 6.54, 32.84], [-7.68, 2.48, 32.79], [-6.44, 0.35, 30.54], [-10.38, 2.46, 53.53], [-9.06, 4.52, 51.44], [-12.86, 2.44, 51.44], [-11.58, 0.37, 49.9], [-11.57, 4.53, 49.9], [-10.28, 2.45, 48.35], [-10.28, 6.57, 48.35], [-12.82, 2.45, 45.98], [-9.03, 4.51, 45.98], [-11.56, 4.51, 43.61], [-11.56, 0.39, 43.61], [-10.29, 6.57, 42.06], [-10.29, 2.45, 42.06], [-12.81, 2.45, 40.52], [-9.02, 4.51, 40.52], [-11.56, 0.39, 38.15], [-11.56, 4.51, 38.15], [-10.25, 2.45, 35.89], [-14.03, 0.42, 35.88], [-8.97, 4.51, 34.36], [-12.79, 2.46, 34.18], [-11.44, 0.4, 32.8], [-11.43, 4.56, 32.81], [-9.03, 4.57, 30.41], [-14.17, 4.52, 53.53], [-12.86, 6.58, 51.44], [-1.48, 4.5, 51.44], [-0.2, 2.43, 49.9], [-0.18, 6.59, 49.9], [-14.08, 4.51, 48.35], [-14.08, 0.39, 48.35], [-1.44, 4.51, 45.98], [-12.82, 6.57, 45.98], [-0.18, 6.57, 43.61], [-0.18, 2.45, 43.61], [-14.09, 0.39, 42.06], [-14.09, 4.51, 42.06], [-1.43, 4.51, 40.52], [-12.81, 6.57, 40.52], [-0.17, 2.45, 38.15], [-0.17, 6.57, 38.15], [-14.01, 4.51, 35.88], [-2.65, 2.43, 35.87], [-12.74, 6.6, 34.31], [-1.35, 4.48, 34.24], [-0.07, 2.47, 32.76], [-0.04, 6.56, 32.8], [-12.8, 6.77, 30.29]], "relaxed_positions_A": [[-10.13, 2.52, 6.95], [-10.13, 2.3, 8.52], [-8.87, 0.96, 8.71], [-6.32, 0.95, 8.72], [-7.58, 3.68, 8.88], [-7.59, 5.26, 9.24], [-7.6, 1.07, 9.94], [-7.61, 7.72, 10.4], [-6.31, 5.26, 10.49], [-8.91, 5.24, 10.45], [-10.13, 6.59, 10.63], [-10.12, 1.47, 11.29], [-10.11, 6.76, 12.24], [-10.12, 1.72, 12.9], [-8.85, 3.01, 12.96], [-6.33, 3.02, 12.96], [-7.59, 0.5, 13.24], [-7.59, 7.13, 13.53], [-7.59, 3.01, 14.25], [-7.59, 4.62, 14.53], [-6.32, 7.11, 14.82], [-8.85, 7.11, 14.82], [-10.12, 5.82, 14.83], [-10.12, 2.7, 15.45], [-10.12, 5.54, 16.45], [-10.12, 2.42, 17.06], [-8.85, 1.13, 17.08], [-6.32, 1.13, 17.08], [-7.59, 3.62, 17.37], [-7.59, 5.24, 17.65], [-7.59, 1.11, 18.37], [-7.59, 7.74, 18.65], [-6.32, 5.25, 18.94], [-8.85, 5.25, 18.94], [-10.12, 6.54, 18.96], [-10.12, 1.42, 19.57], [-10.12, 6.83, 20.57], [-10.12, 1.7, 21.18], [-8.85, 2.99, 21.2], [-6.32, 2.99, 21.2], [-7.59, 0.5, 21.49], [-7.59, 7.13, 21.77], [-7.59, 3.01, 22.49], [-7.58, 4.61, 22.78], [-6.33, 7.11, 23.06], [-8.85, 7.11, 23.06], [-10.13, 5.82, 23.1], [-10.34, 2.71, 23.61], [-10.12, 5.57, 24.7], [-9.98, 2.21, 25.18], [-7.49, -0.64, 27.08], [-6.47, 1.09, 25.26], [-7.61, 3.56, 25.5], [-7.63, 5.14, 25.86], [-7.39, 1.01, 26.91], [-6.12, 9.74, 27.86], [-6.37, 5.06, 27.16], [-8.9, 5.08, 27.14], [-10.1, 6.44, 27.3], [-10.02, 6.63, 28.91], [-5.07, 2.52, 6.95], [-5.07, 2.3, 8.52], [-3.81, 0.96, 8.71], [-1.26, 0.95, 8.72], [-2.52, 3.68, 8.88], [-2.53, 5.26, 9.24], [-2.54, 1.07, 9.94], [-2.55, 7.72, 10.4], [-1.25, 5.26, 10.49], [-3.85, 5.24, 10.45], [-5.07, 6.59, 10.63], [-5.06, 1.47, 11.29], [-5.05, 6.76, 12.24], [-5.06, 1.72, 12.9], [-3.79, 3.01, 12.96], [-1.27, 3.02, 12.96], [-2.53, 0.5, 13.24], [-2.53, 7.13, 13.53], [-2.53, 3.01, 14.25], [-2.53, 4.62, 14.53], [-1.26, 7.11, 14.82], [-3.79, 7.11, 14.82], [-5.06, 5.82, 14.83], [-5.06, 2.7, 15.45], [-5.06, 5.54, 16.45], [-5.06, 2.42, 17.06], [-3.79, 1.13, 17.08], [-1.26, 1.13, 17.08], [-2.53, 3.62, 17.37], [-2.53, 5.24, 17.65], [-2.53, 1.11, 18.37], [-2.53, 7.74, 18.65], [-1.26, 5.25, 18.94], [-3.79, 5.25, 18.94], [-5.06, 6.54, 18.96], [-5.06, 1.42, 19.57], [-5.06, 6.83, 20.57], [-5.06, 1.7, 21.18], [-3.79, 2.99, 21.2], [-1.26, 2.99, 21.2], [-2.53, 0.5, 21.49], [-2.53, 7.13, 21.77], [-2.53, 3.01, 22.49], [-2.53, 4.61, 22.79], [-1.27, 7.12, 23.07], [-3.79, 7.11, 23.06], [-5.06, 5.83, 23.1], [-5.09, 2.64, 23.7], [-5.07, 5.55, 24.71], [-5.23, 2.35, 25.3], [-3.88, 1.08, 25.46], [-1.28, 1.09, 25.8], [-2.51, 3.66, 25.67], [-2.6, 5.25, 26.0], [-2.75, 1.2, 26.82], [-2.76, 7.89, 27.33], [-1.32, 5.34, 27.27], [-3.84, 5.18, 27.29], [-5.21, 6.42, 27.37], [-5.27, 6.51, 28.98], [-0.02, 2.52, 6.95], [-0.01, 2.3, 8.52], [-13.93, 0.96, 8.71], [-11.38, 0.95, 8.72], [-12.64, 3.68, 8.88], [-12.65, 5.26, 9.24], [-12.66, 1.07, 9.94], [-12.67, 7.72, 10.4], [-11.37, 5.26, 10.49], [-13.97, 5.24, 10.45], [-0.01, 6.59, 10.63], [-0.0, 1.47, 11.29], [-15.17, 6.76, 12.24], [-0.0, 1.72, 12.9], [-13.91, 3.01, 12.96], [-11.39, 3.02, 12.96], [-12.65, 0.5, 13.24], [-12.65, 7.13, 13.53], [-12.65, 3.01, 14.25], [-12.65, 4.62, 14.53], [-11.38, 7.11, 14.82], [-13.91, 7.11, 14.82], [0.0, 5.82, 14.83], [0.0, 2.7, 15.45], [0.0, 5.54, 16.45], [0.0, 2.42, 17.06], [-13.91, 1.13, 17.08], [-11.38, 1.13, 17.08], [-12.65, 3.62, 17.37], [-12.65, 5.24, 17.65], [-12.65, 1.11, 18.37], [-12.65, 7.74, 18.65], [-11.38, 5.25, 18.94], [-13.91, 5.25, 18.94], [0.0, 6.54, 18.96], [0.0, 1.42, 19.57], [0.0, 6.83, 20.57], [0.0, 1.7, 21.18], [-13.91, 2.99, 21.2], [-11.38, 2.99, 21.2], [-12.65, 0.5, 21.49], [-12.65, 7.13, 21.77], [-12.65, 3.01, 22.49], [-12.68, 4.62, 22.78], [-11.39, 7.12, 23.06], [-13.91, 7.12, 23.07], [0.0, 5.84, 23.1], [-15.31, 2.57, 23.88], [-0.01, 5.56, 24.71], [-0.05, 2.44, 25.49], [-13.97, 1.13, 25.62], [-11.31, 0.89, 25.49], [-12.88, 3.69, 25.66], [-12.72, 5.28, 25.97], [-12.52, 1.19, 26.72], [-12.64, 7.92, 27.32], [-11.45, 5.21, 27.25], [-13.96, 5.4, 27.3], [-0.07, 6.67, 27.24], [-0.09, 7.08, 28.8], [-2.77, 6.59, 53.47], [-1.46, 0.41, 51.38], [-5.26, 6.58, 51.38], [-3.98, 4.5, 49.84], [-3.96, 0.42, 49.84], [-2.68, 6.58, 48.29], [-2.68, 2.46, 48.29], [-5.22, 6.58, 45.92], [-1.42, 0.4, 45.92], [-3.96, 0.4, 43.55], [-3.96, 4.52, 43.55], [-2.69, 2.46, 42.0], [-2.69, 6.58, 42.0], [-5.21, 6.58, 40.46], [-1.42, 0.4, 40.46], [-3.95, 4.52, 38.08], [-3.95, 0.4, 38.08], [-2.61, 6.58, 35.72], [-6.42, 4.51, 35.74], [-1.33, 0.4, 34.11], [-5.13, 6.57, 34.17], [-3.84, 4.51, 32.66], [-3.82, 0.38, 32.65], [-2.52, 6.41, 30.14], [-6.57, 0.41, 53.47], [-5.25, 2.47, 51.38], [-9.05, 0.39, 51.38], [-7.77, 6.56, 49.84], [-7.76, 2.48, 49.84], [-6.47, 0.4, 48.29], [-6.47, 4.52, 48.29], [-9.01, 0.4, 45.92], [-5.22, 2.46, 45.92], [-7.75, 2.46, 43.55], [-7.75, 6.58, 43.55], [-6.48, 4.52, 42.0], [-6.48, 0.4, 42.0], [-9.0, 0.4, 40.46], [-5.21, 2.46, 40.46], [-7.75, 6.58, 38.08], [-7.75, 2.46, 38.08], [-6.42, 0.4, 35.73], [-10.21, 6.6, 35.75], [-5.13, 2.46, 34.15], [-8.96, 0.42, 34.13], [-7.62, 6.59, 32.7], [-7.64, 2.5, 32.65], [-6.31, 0.44, 30.42], [-10.36, 2.47, 53.47], [-9.05, 4.53, 51.38], [-12.85, 2.45, 51.38], [-11.57, 0.38, 49.84], [-11.55, 4.54, 49.84], [-10.27, 2.46, 48.29], [-10.27, 6.58, 48.29], [-12.8, 2.46, 45.92], [-9.01, 4.52, 45.92], [-11.55, 4.52, 43.55], [-11.55, 0.4, 43.55], [-10.28, 6.58, 42.0], [-10.28, 2.46, 42.0], [-12.8, 2.46, 40.46], [-9.0, 4.52, 40.46], [-11.54, 0.4, 38.08], [-11.54, 4.52, 38.08], [-10.23, 2.46, 35.73], [-14.01, 0.42, 35.71], [-8.95, 4.53, 34.18], [-12.72, 2.47, 34.07], [-11.41, 0.38, 32.64], [-11.39, 4.55, 32.64], [-7.88, 4.73, 29.94], [-14.16, 4.53, 53.47], [-12.84, 6.6, 51.38], [-1.46, 4.51, 51.38], [-0.18, 2.44, 49.84], [-0.17, 6.6, 49.84], [-14.06, 4.52, 48.29], [-14.06, 0.4, 48.29], [-1.42, 4.52, 45.92], [-12.8, 6.58, 45.92], [-0.16, 6.58, 43.55], [-0.16, 2.46, 43.55], [-14.07, 0.4, 42.0], [-14.07, 4.52, 42.0], [-1.42, 4.52, 40.46], [-12.8, 6.58, 40.46], [-0.16, 2.46, 38.08], [-0.16, 6.58, 38.08], [-14.01, 4.51, 35.71], [-2.62, 2.45, 35.72], [-12.71, 6.58, 34.17], [-1.34, 4.5, 34.12], [-0.03, 2.46, 32.64], [-0.01, 6.57, 32.65], [-12.72, 6.59, 30.07]], "largest_force_eV_per_A": 0.058}, "notes_on_the_results": {"warnings": ["RbTbSe₂'s bare levels, and so the dipole, are those of its partly filled plane, and may be far from a real surface's. So may the line-up, where the crystals hardly bond.", "The joined cell has next to no gap in r²SCAN, so the offsets depend on how the states there are filled.", "The joined cell has rearranged, moving an atom of O in SeO₂ by 2.8 Å and an atom of Rb in RbTbSe₂ by 3.3 Å, and another search could end elsewhere."]}, "run_times": ["structure search with the learned potential PET-MAD and D3 (276 atoms): 1,073 s on 16 vCPUs (AMD EPYC).", "r²SCAN+rVV10 potentials and edges of a bulk crystal in our DFT code, 2 runs (4 to 24 atoms): 6 s each on 16 vCPUs (AMD EPYC).", "HSE06 band edges of a bulk crystal in our DFT code (24 atoms): 14 s on 16 vCPUs (AMD EPYC).", "HSE06 band edges of a bulk crystal in our DFT code (4 atoms): 34 s on 16 vCPUs (AMD EPYC).", "r²SCAN+rVV10 relaxation of a slab in our DFT code, 4 runs (96 to 276 atoms): 183 to 4,342 s each on 16 vCPUs (Intel Xeon).", "r²SCAN+rVV10 single point of a slab in our DFT code (276 atoms): 703 s on 60 vCPUs (Intel Xeon).", "r²SCAN+rVV10 single point of a slab in our DFT code, 2 runs (96 to 180 atoms): 250 to 311 s each on 16 vCPUs (Intel Xeon)."]}